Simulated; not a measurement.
{"formula": "Rb2WAs2O9", "space_group": "P-1", "property": "Bader charges", "method": {"name": "r²SCAN, with Bader's analysis of the density", "program": "our DFT code", "known_error": "In our tests on over 100 crystals, our DFT code's and VASP's mean charges of an element differed by 0.01 e in the median, and by about 0.3 e at most, in perchlorates, where our DFT code's match a calculation with all the electrons."}, "notes": ["Sites are numbered by element in the order of the structure's list, and are given only where an element's atoms differ by 0.05 e or more.", "A Bader charge is not an oxidation state: in a salt it's usually smaller, and in an alloy it also counts how the atoms share the space.", "Our own script averages the atoms' charges, and gives any maximum of the density on a bond between two like atoms of a non-metal or metalloid to those atoms.", "The values leave out spin–orbit coupling.", "The remaining notes are on the crystal's structure and ground state.", "In a wide-gap oxide of Ti, V, Nb, Ta, Mo or W, the gap in r²SCAN is typically 0 to 15% below the measured edge of absorption, by our tests."], "caution": "The crystal's structure or ground state is in some doubt; see the notes after the results.", "structure": {"cell": {"a": 7.493, "b": 7.483, "c": 9.146, "alpha": 69.63, "beta": 77.48, "gamma": 86.48}, "sites": [["Rb", "2i", 0.0822, 0.221, 0.127], ["Rb", "2i", 0.1833, 0.3296, 0.6263], ["W", "2i", 0.4322, 0.7387, 0.7593], ["As", "2i", 0.3221, 0.8381, 0.4107], ["As", "2i", 0.3326, 0.6832, 0.138], ["O", "2i", 0.1188, 0.7396, 0.4793], ["O", "2i", 0.1313, 0.7753, 0.1205], ["O", "2i", 0.2753, 0.5499, 0.8513], ["O", "2i", 0.2874, 0.9318, 0.7255], ["O", "2i", 0.3306, 0.0765, 0.3465], ["O", "2i", 0.3348, 0.4463, 0.2347], ["O", "2i", 0.4446, 0.7812, 0.2441], ["O", "2i", 0.4648, 0.7319, 0.5393], ["O", "2i", 0.4876, 0.7467, 0.9598]], "relaxed_in": "r²SCAN", "starting_structure": "a guess, made by putting other elements into another crystal's structure, and relaxing or resizing it with learned potentials"}, "values": {"mean_charges_e": {"Rb": 0.91, "W": 3.08, "As": 2.81, "O": -1.17}, "charges_of_unlike_sites_e": {"O1": -1.2, "O2": -1.21, "O3": -1.01, "O4": -0.99, "O5": -1.22, "O6": -1.23, "O7": -1.22, "O8": -1.22, "O9": -1.21}, "mean_basin_volumes_Å3": {"Rb": 27.1, "W": 9.1, "As": 7.8, "O": 16.9}}, "ground_state": {"method": "r²SCAN", "program": "our DFT code", "energy_above_hull_meV_per_atom": 0, "magnetic_order": "none"}, "notes_on_the_results": {"notes": ["The remaining notes are on the crystal's structure and ground state.", "The crystal's relaxation moved far from the starting structure."]}, "run_times": {"this_property": ["Our DFT code, r²SCAN single point with Bader charges (28 atoms, 96 k-points): 27 s on 16 vCPUs (Intel Xeon)."]}}